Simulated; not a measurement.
{"formula": "KRaGdWO6", "space_group": "F-43m", "property": "a calculation that gave no result", "of": {"calculation": "a search for hops corrected by DFT", "settings": {"ion": "K", "by": "interstitial", "directions": 1}}, "method": {"name": "a search for hops corrected by DFT, for the crystal as relaxed in r²SCAN", "program": "UPET 0.3.1, and the DFT code"}, "notes": ["The remaining notes are on the crystal's structure and ground state.", "Nearly all the compounds of Ra from which the hull is built are copies of like elements' compounds, so a missing competing phase is likelier than usual.", "The gap in r²SCAN is typically 20 to 30% too narrow, by our tests.", "r²SCAN can choose the wrong magnetic order, or give one to a crystal that really has none."], "caution": "The crystal's structure or ground state is in some doubt; see the notes after the results.", "structure": {"cell": {"a": 8.445}, "sites": [["K", "4a", 0, 0, 0], ["Ra", "4b", 0.5, 0.5, 0.5], ["Gd", "4c", 0.25, 0.25, 0.25], ["W", "4d", 0.75, 0.75, 0.75], ["O", "24g", 0.5215, 0.25, 0.25]], "relaxed_in": "r²SCAN", "starting_structure": "a guess, made by putting other elements into another crystal's structure, with its cell estimated from like compounds, by learned potentials and a fit to DFT's volumes"}, "ground_state": {"method": "r²SCAN", "program": "dft", "energy_above_hull_meV_per_atom": 0, "magnetic_order": "ferromagnetic", "kind_of_order_is_decided_in_this_method": false}, "notes_on_the_results": {"notes": ["No barrier is given for interstitial K, since the search in the learned potential failed to reach the saddle of a hop that may decide the barrier. So DFT had no sound path to calculate. The search ran in the learned potential PET-MAD, in a supercell of 80 atoms that repeats every 11.9 Å, with the crystal's lattice held. The interstitial and its saddles were then relaxed again in a cell of 320 atoms (16.9 Å), whose energies are given. The potential has no notion of charge. In PET-MAD the perfect supercell is slightly unstable: relaxed from small random shifts, its atoms end up to 0.19 Å from their sites, and its energy falls by 1.2 meV per atom, or 0.10 eV in all. The hops are those of the distorted supercell, with one of each kind standing for the rest. The interstitial is at (0.00, 0.35, 0.50), with 6 O at 2.47 to 2.87 Å, 2 more O at 3.03 to 3.07 Å, 2 W at 3.16 Å, 2 Gd at 3.17 Å, 1 Ra at 3.22 Å and 1 K at 2.46 Å. Energies are counted from the interstitial's lowest form. The lowest hops are one of 5.97 Å along ⟨110⟩, with its saddle at 2.25 eV; one in which 2 atoms move together, by 5.19 and 1.23 Å, at 2.31 eV; one of 4.23 Å along ⟨110⟩, at 2.39 eV; one in which 2 atoms move together, by 5.18 and 1.23 Å, at 2.43 eV; one in which 2 atoms move together, by 5.17 and 1.23 Å, at 2.45 eV. Of 11 candidate hops, 7 were followed to a saddle. The search dropped 1 of the 11 beforehand, for lying over about 5 eV halfway or for sliding to another resting place. PET-MAD learned from calculations without spin, so its routes and energies leave out the effect of any moments. Only PET-MAD knows all of this crystal's elements, and by itself it can be far off for such open shells: in our tests its volumes were often 5% from DFT's, and sometimes over 13%. As the potential relaxes them, without DFT, the hops that it followed to a saddle cross the crystal along ⟨110⟩ at 2.25 eV, which is at best an upper limit. That figure doesn't count as a value. Halfway along, and roughly relaxed by the potential in the smaller cell, one hop whose saddle wasn't reached lies at 2.27 eV. The search broke down there, so that is no result. Every barrier, place, length and energy here, but the perfect crystal's, comes from structures that the learned potential relaxed and DFT didn't. The potential's own figures are also in doubt, since the potential by itself can be far off for these elements. Fixed settings of the search for hops, unless a run says otherwise: BFGS relaxes the defect's forms to 0.015 eV/Å or for 150 steps, whichever comes first. Each hop is first relaxed halfway along, in up to 5 of the roomiest ways past the atoms in between. Only hops that may bear on a barrier, and a few more, get a band, by one of those ways. Another way gets one only if its middle lies below that band's top, so a lower way can be missed. A band starts with 5 to 9 images between its ends, and has springs of 1 eV/Å² and the improved tangent. FIRE moves it to 0.3 eV/Å or for 25 steps, and then, with its top image climbing and looser limits for the others, to 0.04 eV/Å or for 80 steps. A band that passes a resting place is split there. A top image that hasn't settled is then moved on its own, by BFGS. A hop is given up if its ends relax to other places, if over 0.12 eV/Å is left on its top image, or if an atom jumps over 2.2 Å between images. In a larger cell BFGS relaxes each form and saddle to 0.01 eV/Å or for 110 steps, with a saddle kept from moving along its unstable mode, or along its band if none is found. It counts as lost there if its fastest atom's distance to one of its 4 nearest neighbours changes by over 0.3 Å. Any band still running 120 minutes into the search is stopped, and so is any relaxation at 180 minutes. Fixed settings of the denser bands in PET-MAD: up to 12 hops that still have no saddle, and may decide the easiest path or the barrier that was asked for, get such bands from two starts, and keep the lower. Those have 7 to 35 images between their ends, whatever number the run has set, and springs of 5 eV/Å². FIRE moves them whole for up to 250 steps, and only then do their top images climb, by BFGS. They are given up 220 minutes into the search, and in this potential the search's other two limits on time are 180 minutes longer than usual. No second potential knows these elements, so none checks the first.", "The remaining notes are on the crystal's structure and ground state.", "The magnetic order is undecided, since the lowest states are too close to rank with confidence.", "The gap depends on the order: in r²SCAN and on the same k-points, another state, with opposed spins and no net moment, has a gap that is 0.08 eV wider."]}, "run_times": {"this_calculation": ["The learned potential PET-MAD, relaxations and nudged elastic bands for an interstitial's hops (81 atoms, at least 7 paths, minima and saddles relaxed again with 321 atoms): 87 min on 16 vCPUs (AMD EPYC)."]}}